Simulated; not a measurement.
{"film": "amorphous Ga–Zn oxide (Ga:Zn = 1:1)", "defect": "one added F", "series": "Added F atoms in amorphous Ga–Zn oxide (Ga:Zn = 1:1), from site to site", "method": "Plane-wave PAW DFT in our DFT code, at the one k-point (¼, ¼, ¼) and at the film's own fixed lattice. r²SCAN found the structures, with the middle of a smooth cutoff at 330 eV in the searches and then at 540 eV. HSE06, DD-PBE0 and HISS are single points at those structures, at 510 eV. DD-PBE0 has 1/ε∞ = 0.306 of exact exchange, by the film's calculated ε∞, and HISS is a double range-separated hybrid. An even number of electrons was relaxed without spin, and then tested for a lower magnetic state in r²SCAN, but not in the hybrids. \"HSE06, relaxed\" is no single point, but has each structure converged again in HSE06. At each charge DFT relaxed starting structures about the site. Where a first round of those gave a form of the wanted sort, with an even number of electrons, a learned potential proposed more. The lowest form of that sort was taken, which needn't be the lowest in the cell. Where hops were searched, it then settled, step by step, into any lower minimum that it reaches with its charge kept, either over less than 0.2 eV or, if that minimum is no hop away, by a way no higher than its lowest hop. The film wasn't annealed about it. Only the ion F⁻ was searched, between the film's atoms or in the place of an O that it pushes out. The first starts lay within about 3.5 Å of the chosen O, and were followed wherever they relaxed to. A hop moves the defect by over 1.5 Å, or changes which anions are bonded to each other. It keeps its charge all the way, and in r²SCAN has a barrier back of at least 0.15 eV. Ways on which the charge leaves for a band weren't aimed at, and don't count. A move of under 2.5 Å counts only if the ion both loses a metal and gains one. Changing places with an O was hardly searched. A hop may only cross the void that it's in, and leaving that can take several times as much, so the lowest doesn't show how mobile it is. A hop's barrier is r²SCAN's highest saddle over the start, with no zero-point energy or correction for images. Where it has several, those within 0.1 eV of that one were tested too, and some lower ones, as where its prefactor is large. Its rate adds the waiting time over any of them that lengthens the wait by a quarter or more in some method. An untested one may still be the slowest. A rate is along that one way, and counts no time in any minimum but the start. A hop's end may fall further. A single hop may be undone, so these aren't the activation energies of diffusion. Climbing-image nudged elastic bands (NEBs) ran towards the likeliest neighbouring minima. A saddle was sought at each hump, and any that converged was relaxed down both sides, until saddles, or NEBs with no hump, joined the two ends, or a few rounds had run. The lowest hops found are given, with each sort of end in turn. Rates are from harmonic transition-state theory with quantum modes and no thermal expansion, times Skodje and Truhlar's tunnelling factor for a parabolic barrier. A prefactor is one saddle's rate divided by exp(−barrier/kT), so it includes the zero-point energy, which the barrier leaves out. Every method's rate has r²SCAN's prefactor, in which any other mode within 15 cm⁻¹ of zero counts as 15. The modes are the whole cell's, at the lower cutoff. Structures and charges are r²SCAN's. A way that was still unjoined after a few rounds of NEBs was dropped, unless those put it under every joined hop, in which case more were run. In, Ga and Zn count as bonded to O, F or N within 2.65, 2.35 and 2.5 Å, and to Cl within 0.35 more. Two anions are bonded within 2.1 Å, or 2.3 with Cl. A metal's count of O leaves out an added O₂. Its bond to O is broken or made if it passes that length by 0.15 Å on both sides.", "film's_making": "The film is modelled by 8 cubic, periodic and stoichiometric cells of 162 atoms, with no surface and no hydrogen of their own. A learned potential cooled each from a melt, at 10 K/ps from 1,900 to 700 K, at no pressure. r²SCAN relaxed the cells to zero pressure, though a cube keeps a shear stress of about 1 GPa, and aged them: it put a vacancy (neutral, and +2) or a proton at each O, or a hydride beside each metal atom, relaxed, undid that and relaxed again, and kept any form that was over 0.04 eV lower with no O–O or metal–metal bond. A wider search can still find lower ones. A sputtered or ALD film isn't made so, and its structure may differ.", "known_errors": "At 14 sites of seven such defects in two compositions, r²SCAN's search was repeated with about twice the starts and paths. Two, of F and Cl in an O's place, found lower starts and hadn't ended. Of the others' 14 lowest barriers, eight stayed within 0.05 eV, and six fell, by 3 to 23%, so a lower hop is often missed. Converged again in cells four times as large, in r²SCAN at the lower cutoff, 13 barriers moved by 0.06 eV (root mean square; 4% of their mean), and one of them by about 20%. Another, which moves 26 atoms, didn't converge there. At the same structures, 94 r²SCAN barriers, none of them O₂'s, differed in VASP by 0.05 eV (root mean square; 4% of their mean), and the oxide ion's by 9%. Against the RPA at the same structures, 131 barriers of F, Cl, N₂ and the oxide ion differed by 8% in r²SCAN, 4% in HSE06, 5% in DD-PBE0 and 14% in HISS (root mean squares, over their mean of 1.3 eV). These defects' prefactors weren't tested, and nor was the harmonic approximation.", "lab_check": "We know of no measured barrier or rate that is surely this defect's, so these values are unchecked.", "cell": {"atoms": "Ga36 Zn36 O90", "side_Å": 12.69, "film's_density_g/cm³": 5.17}, "site": "cell 7, site 87, an O that was chosen at random, apart from its cell's others", "charges": [{"charge": "−1", "start": {"it_is": "a fluoride ion", "its_anions": [{"atom": "F", "its_metals_(and_how_many_O_each_has)": "Ga at 1.88 Å (4 O), Zn at 2.15 Å (4 O)", "Bader_charge_e": -0.8}]}, "search": "21 relaxations at neighbouring places, 22 NEBs and 21 saddles, some of which may be the same", "hops": [{"hop": "F moves to another place", "its_move_Å": 2.25, "its_metals": {"kept": "none", "lost": "GaZn", "gained": "GaZn"}, "saddles_on_the_way": 2, "film's_change": {"furthest_move": "F by 2.25 Å", "move_over_0.5_Å": "1 F, 1 Ga and 1 O", "bonds_broken": "1 Ga–O", "bonds_made": "1 Ga–O"}, "saddle": {"its_unstable_mode_moves_most": "F", "its_anions": [{"atom": "F", "its_metals_(and_how_many_O_each_has)": "Zn at 1.92 Å (4 O)", "Bader_charge_e": -0.81}], "atoms_within_3.5_Å_of_the_moving_F_xyz": "F 0.00 0.00 0.00; Zn 1.25 1.42 0.26; Ga -1.60 -0.93 2.15; O -0.43 0.36 2.79; O 0.22 -2.09 1.93; O 2.08 1.27 -1.59; O 2.44 0.45 1.53; O -2.69 -0.95 0.68; O -1.74 -0.99 -2.25; Zn 1.29 -0.52 2.71; Zn 0.31 2.01 -2.33; O 0.37 3.08 -0.64; Zn 2.68 -0.57 -1.65; O 1.30 -1.72 -2.40; Zn -2.34 -2.15 -0.83; Ga 0.59 -3.24 0.54; Ga -0.21 -1.15 -3.25; O -0.78 -3.33 -0.67", "imaginary_wavenumber_cm⁻¹": 41}, "end": {"it_is": "a fluoride ion", "its_anions": [{"atom": "F", "its_metals_(and_how_many_O_each_has)": "Ga at 2.00 Å (4 O), Zn at 2.04 Å (4 O)", "Bader_charge_e": -0.8}]}, "end_over_the_start_eV": {"r²SCAN": 0.61, "HSE06": 0.62, "DD-PBE0": 0.67, "HISS": 0.69, "HSE06, relaxed": 0.62}, "barrier_eV": {"r²SCAN": 0.78, "HSE06": 0.76, "DD-PBE0": 0.79, "HISS": 0.8, "HSE06, relaxed": 0.76}, "barrier's_range_across_methods": {"eV": 0.04, "percent_of_their_mean": 5}, "zero-point_change_eV": -0.04, "other_saddles_that_slow_it": [{"over_r²SCAN's_highest_eV": {"r²SCAN": -0.09, "HSE06": -0.07, "DD-PBE0": -0.06, "HISS": -0.04}, "imaginary_wavenumber_cm⁻¹": 62, "zero-point_change_eV": -0.04, "prefactor_THz": {"100 °C": 25.0, "250 °C": 22.0, "400 °C": 21.0}}], "rates": {"100 °C": {"prefactor_THz": 200.0, "log10_of_the_rate_per_second": {"r²SCAN": 3.6, "HSE06": 3.8, "DD-PBE0": 3.3, "HISS": 3.0, "HSE06, relaxed": 3.8}, "range_in_decades": 0.8}, "250 °C": {"prefactor_THz": 190.0, "log10_of_the_rate_per_second": {"r²SCAN": 6.4, "HSE06": 6.5, "DD-PBE0": 6.1, "HISS": 5.9, "HSE06, relaxed": 6.5}, "range_in_decades": 0.6}, "400 °C": {"prefactor_THz": 180.0, "log10_of_the_rate_per_second": {"r²SCAN": 8.0, "HSE06": 8.0, "DD-PBE0": 7.7, "HISS": 7.6, "HSE06, relaxed": 8.0}, "range_in_decades": 0.5}}, "notes": ["Its rates count the other saddle given too, while the barrier and the prefactor beside them are those of r²SCAN's highest alone. A height over it is from single points at both saddles, as the search left them, with spin tested only at a narrow gap. Relaxed HSE06 takes HSE06's."]}, {"hop": "F changes places with an O", "found_by": "the search from cell 7, site 116, which reached this same start", "its_move_Å": 2.93, "its_metals": {"kept": "none", "lost": "GaZn", "gained": "GaZn2"}, "saddles_on_the_way": 3, "film's_change": {"furthest_move": "F by 2.93 Å", "move_over_0.5_Å": "1 F and 2 O", "bonds_broken": "1 Zn–O", "bonds_made": "1 Ga–O and 1 Zn–O"}, "saddle": {"its_unstable_mode_moves_most": "F", "its_anions": [{"atom": "F", "its_metals_(and_how_many_O_each_has)": "Zn at 1.89 Å (3 O), Zn at 2.21 Å (4 O), Zn at 2.27 Å (4 O)", "Bader_charge_e": -0.79}], "atoms_within_3.5_Å_of_the_moving_F_xyz": "F 0.00 0.00 0.00; Zn -0.65 -0.12 -1.77; Zn -0.91 -1.94 0.57; Zn 1.58 1.57 0.42; O -0.13 -2.21 -1.24; O 1.09 0.71 2.21; O 0.34 2.65 -0.57; O -1.52 1.46 1.86; O -2.64 -1.03 0.62; Ga -1.09 2.70 0.53; Ga 1.58 -2.47 -0.55; O 2.86 0.77 -0.78; O 0.33 -2.39 1.99; Zn 1.84 -1.14 2.37; O -1.61 1.53 -2.48; Ga -0.49 0.56 3.28; O 2.84 -1.88 0.68", "imaginary_wavenumber_cm⁻¹": 63}, "end": {"it_is": "a fluoride ion", "its_anions": [{"atom": "F", "its_metals_(and_how_many_O_each_has)": "Zn at 1.97 Å (3 O), Ga at 2.08 Å (4 O), Zn at 2.27 Å (4 O)", "Bader_charge_e": -0.79}]}, "end_over_the_start_eV": {"r²SCAN": 0.67, "HSE06": 0.7, "DD-PBE0": 0.71, "HISS": 0.81, "HSE06, relaxed": 0.7}, "barrier_eV": {"r²SCAN": 1.53, "HSE06": 1.59, "DD-PBE0": 1.64, "HISS": 1.74, "HSE06, relaxed": 1.59}, "barrier's_range_across_methods": {"eV": 0.22, "percent_of_their_mean": 13}, "zero-point_change_eV": -0.04, "rates": {"100 °C": {"prefactor_THz": 42.0, "log10_of_the_rate_per_second": {"r²SCAN": -7.0, "HSE06": -7.8, "DD-PBE0": -8.5, "HISS": -9.9, "HSE06, relaxed": -7.8}, "range_in_decades": 2.9}, "250 °C": {"prefactor_THz": 37.0, "log10_of_the_rate_per_second": {"r²SCAN": -1.1, "HSE06": -1.7, "DD-PBE0": -2.2, "HISS": -3.2, "HSE06, relaxed": -1.7}, "range_in_decades": 2.1}, "400 °C": {"prefactor_THz": 35.0, "log10_of_the_rate_per_second": {"r²SCAN": 2.1, "HSE06": 1.7, "DD-PBE0": 1.3, "HISS": 0.5, "HSE06, relaxed": 1.7}, "range_in_decades": 1.6}}}, {"hop": "F changes places with an O", "its_move_Å": 2.93, "its_metals": {"kept": "none", "lost": "GaZn", "gained": "GaZn2"}, "saddles_on_the_way": 2, "film's_change": {"furthest_move": "F by 2.93 Å", "move_over_0.5_Å": "1 F and 2 O", "bonds_broken": "1 Zn–O", "bonds_made": "1 Ga–O and 1 Zn–O"}, "saddle": {"its_unstable_mode_moves_most": "O", "its_anions": [{"atom": "F", "its_metals_(and_how_many_O_each_has)": "Zn at 1.84 Å (3 O)", "Bader_charge_e": -0.77}], "moving_O's_metals": "Ga at 1.83 Å (4 O), Zn at 1.92 Å (4 O), Zn at 2.33 Å (5 O)", "atoms_within_3.5_Å_of_the_moving_O_xyz": "O 0.00 0.00 0.00; Ga 1.74 -0.19 0.57; Zn -0.88 0.30 1.69; Zn 0.56 0.33 -2.24; Ga -1.29 -2.05 -0.36; O 2.23 -0.29 -1.28; O -2.12 -1.22 1.08; F -2.45 1.47 -0.56; O 2.01 -2.00 0.77; Zn -1.07 2.67 -0.74; O 0.45 -0.16 3.07; Zn 1.86 -2.25 -1.15; O -0.05 2.17 -2.38; O 0.02 -2.74 -1.70; O 2.96 0.48 1.77; O -2.53 1.16 2.09; O -0.67 -0.76 -3.34", "imaginary_wavenumber_cm⁻¹": 120}, "end": {"it_is": "a fluoride ion", "its_anions": [{"atom": "F", "its_metals_(and_how_many_O_each_has)": "Zn at 1.97 Å (3 O), Ga at 2.08 Å (4 O), Zn at 2.27 Å (4 O)", "Bader_charge_e": -0.79}]}, "end_over_the_start_eV": {"r²SCAN": 0.67, "HSE06": 0.7, "DD-PBE0": 0.71, "HISS": 0.81, "HSE06, relaxed": 0.7}, "barrier_eV": {"r²SCAN": 1.69, "HSE06": 1.69, "DD-PBE0": 1.74, "HISS": 1.83, "HSE06, relaxed": 1.69}, "barrier's_range_across_methods": {"eV": 0.14, "percent_of_their_mean": 8}, "zero-point_change_eV": -0.05, "rates": {"100 °C": {"prefactor_THz": 410.0, "log10_of_the_rate_per_second": {"r²SCAN": -8.3, "HSE06": -8.2, "DD-PBE0": -8.9, "HISS": -10.1, "HSE06, relaxed": -8.3}, "range_in_decades": 1.9}, "250 °C": {"prefactor_THz": 370.0, "log10_of_the_rate_per_second": {"r²SCAN": -1.8, "HSE06": -1.7, "DD-PBE0": -2.2, "HISS": -3.1, "HSE06, relaxed": -1.7}, "range_in_decades": 1.3}, "400 °C": {"prefactor_THz": 360.0, "log10_of_the_rate_per_second": {"r²SCAN": 1.9, "HSE06": 1.9, "DD-PBE0": 1.5, "HISS": 0.8, "HSE06, relaxed": 1.9}, "range_in_decades": 1.0}}}], "barriers_of_the_other_hops_that_were_found,_in_r²SCAN_at_the_lower_cutoff_eV": [1.99, 2.42, 2.47, 2.54]}], "note_on_the_runs": "A run of rough relaxations has up to four, with the time of all and the steps of the longest.", "run_times": ["rough r²SCAN relaxations of a search, in our DFT code, 12 runs (163 atoms): 143 to 1,503 s each on 4 vCPUs (AMD EPYC, AMD EPYC 9755, Intel Xeon).", "rough r²SCAN bands, with their saddles and descents, in our DFT code, 41 runs (163 atoms): 352 to 3,892 s each on 4 vCPUs (AMD EPYC, AMD EPYC 9755, Intel Xeon).", "r²SCAN saddle search and single point, in our DFT code, 4 runs (163 atoms): 279 to 875 s each on 8 vCPUs (Intel Xeon).", "single points in HSE06, DD-PBE0, HISS, with the search for lower states, in our DFT code, 7 runs (163 atoms): 947 to 1,650 s each on 16 vCPUs (AMD EPYC 9755, Intel Xeon, Intel Xeon 6975P-C, Intel Xeon Platinum 8488C).", "HSE06 saddle search and single point, in our DFT code (163 atoms): 54 s on one H100.", "r²SCAN relaxation and single point, in our DFT code, 4 runs (163 atoms): 210 to 537 s each on 8 vCPUs (Intel Xeon).", "HSE06 relaxation and single point, in our DFT code, 3 runs (163 atoms): 329 to 916 s each on 16 vCPUs (AMD EPYC, Intel Xeon).", "the whole cell's rough r²SCAN force constants, by finite differences, in our DFT code, 7 runs (163 atoms): 179 to 246 s each on one H100.", "HSE06 saddle search and single point, in our DFT code, 2 runs (163 atoms): 643 to 738 s each on 16 vCPUs (AMD EPYC, Intel Xeon 6975P-C).", "single points in r²SCAN, HSE06, DD-PBE0, HISS, with the search for lower states, in our DFT code, 2 runs (163 atoms): 55 to 65 s each on one H100.", "single points in HSE06, DD-PBE0, HISS, with the search for lower states, in our DFT code (163 atoms): 38 s on one H100.", "HSE06 relaxation and single point, in our DFT code (163 atoms): 20 s on one H100."]}